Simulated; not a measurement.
{"subject": "Segregation of S to the Σ9 (221)[1-10] symmetric tilt boundary of Ag (fcc)", "series": ["Guests at the Σ9 (221)[1-10] symmetric tilt boundary of Ag (fcc), in which the guest changes", "S at the grain boundaries of Ag (fcc), in which the boundary changes", "S at the Σ9 (221)[1-10] symmetric tilt boundary of fcc metals, in which the host changes"], "method": "Plane-wave PAW r²SCAN, at a cutoff of 420 eV, with no spin–orbit coupling, zero-point energy or entropy. The periodic cell has 120 sites and one guest for every 0.76 nm² of the boundary, 8.7 Å from its images. Its size is fixed, and its second boundary, whose atoms are held, is 14.0 Å away. The learned potential PET-MAD proposed forms at the boundary from 56 starts. r²SCAN relaxed 7 of those forms, mostly the likeliest to be lowest. The perfect crystal, in a cell of 108 sites, was searched likewise. The starts had the guest both on sites and in holes, and an atom that it replaces goes to the perfect crystal. A guest beside a vacancy wasn't tried, and a large one may lie lower there. Relaxations ran to 0.015 eV/Å, looser than the program's default, on 5 k-points with a Gaussian smearing of 0.25 eV. Each energy is a single point on 28 k-points, at a smearing of 0.15 eV, with a search for lower electronic states, extrapolated to no smearing. In those the program solves a few k-points and interpolates to the rest, which isn't its default, and the search's trials take a coarser mesh. The other cells' meshes are about as dense. The other methods are such single points on r²SCAN's lowest structures, scaled to their own volume of Ag: PBEsol (330 eV, lengths × 0.9869) and RPBE (330 eV, lengths × 1.0255). Neighbours are an element's atoms up to 1.25 times as far as its nearest. A segregation energy is a form's energy less that of the guest's lowest form in the perfect crystal, so a negative one means that the boundary binds it. Whether the guest would dissolve or precipitate isn't tested.", "known_errors": "In our tests on 14 cases in metals, twice the area moved the lowest segregation energy by 0.04 eV on average (6% of the mean size, and at most 0.20 eV), and the change in the work of separation by 0.05 eV on average (5% of the mean size, and at most 0.39 eV). Harder searches on other potentials found a form over 0.05 eV lower, in the bulk or at the boundary, in none of 40 random cases, and on the faces in 1 of 40.", "lab_check": "This sort missed its lab check, of segregation energies in metals. Differences between guests' enthalpies in one metal were off by 0.43 eV, or 139% of their measured size. The median of three of our higher-energy boundaries stood for a polycrystal. Ours is the lowest site's energy at 0 K, while a measurement is made hot, and averages over many sites.", "clean_boundary": {"method": "r²SCAN", "crystal": "fcc", "sigma": 9, "disorientation_deg": 38.94, "energy_J_m2": 0.464, "excess_volume_A": 0.3, "work_of_separation_J_m2": 1.58, "roomiest_hole_radius_A": 2.25, "roomiest_hole_radius_in_the_bulk_A": 2.05, "repeat_in_coincidence_cells": 1, "found_by": "A search of 3,319 trials on interatomic potentials, ranked by the learned PET-MAD, varied the grains' slide, the boundary's number of atoms and its repeat, at the crystal's composition. r²SCAN relaxed the lowest candidates, and this is the lowest of those that ended soundly, or the simplest that ties with it."}, "in_the_perfect_crystal": [{"form": "in place of Ag", "r²SCAN": {"site_without_the_guest": {"neighbours": "12 Ag at a mean 2.90 Å", "Voronoi_volume_A3": 17.3}, "guest_to_neighbours_A": {"Ag": [2.91, 2.91, 2.91, 2.91, 2.91, 2.92, 2.92, 2.92, 2.92, 2.92, 2.92, 2.93]}, "guest_Voronoi_volume_A3": 17.5, "largest_move_of_the_host_A": 0.02, "guest_Bader_charge_e": -0.69}}, {"form": "interstitial", "r²SCAN": {"nearest_site_of_the_clean_cell_A": 2.03, "guest_to_neighbours_A": {"Ag": [2.42, 2.42, 2.42, 2.43, 2.43, 2.43]}, "guest_Voronoi_volume_A3": 14.0, "largest_move_of_the_host_A": 0.39, "guest_Bader_charge_e": -0.67, "above_the_lowest_eV": 1.46}}], "at_the_boundary": [{"form": "in place of Ag, 0.6 Å from the plane", "such_places_per_nm2": 7.91, "r²SCAN": {"site_without_the_guest": {"neighbours": "10 Ag at a mean 2.84 Å", "Voronoi_volume_A3": 17.9}, "guest_to_neighbours_A": {"Ag": [2.65, 2.75, 2.76, 2.82, 2.84, 2.85, 2.89, 2.9, 2.92, 2.96]}, "guest_Voronoi_volume_A3": 17.5, "largest_move_of_the_host_A": 0.09, "guest_Bader_charge_e": -0.71, "segregation_energy_eV": -0.38}}, {"form": "in place of Ag, 1.2 Å from the plane (the roomiest site)", "such_places_per_nm2": 7.91, "r²SCAN": {"site_without_the_guest": {"neighbours": "10 Ag at a mean 2.87 Å", "Voronoi_volume_A3": 18.8}, "guest_to_neighbours_A": {"Ag": [2.63, 2.73, 2.8, 2.81, 2.82, 2.83, 2.92, 2.93, 2.99, 3.0]}, "guest_Voronoi_volume_A3": 18.1, "largest_move_of_the_host_A": 0.22, "guest_Bader_charge_e": -0.69, "segregation_energy_eV": -0.29}}, {"form": "interstitial, 0.6 Å from the plane", "such_places_per_nm2": 7.91, "r²SCAN": {"nearest_site_of_the_clean_cell_A": 2.1, "guest_to_neighbours_A": {"Ag": [2.46, 2.55, 2.56, 2.61, 2.66, 2.66, 2.72, 2.72]}, "guest_Voronoi_volume_A3": 15.3, "largest_move_of_the_host_A": 0.37, "guest_Bader_charge_e": -0.69, "segregation_energy_eV": -0.2}}, {"form": "in place of Ag, 2.5 Å from the plane", "such_places_per_nm2": 7.91, "r²SCAN": {"site_without_the_guest": {"neighbours": "11 Ag at a mean 2.89 Å", "Voronoi_volume_A3": 18.2}, "guest_to_neighbours_A": {"Ag": [2.7, 2.7, 2.83, 2.84, 2.9, 2.9, 2.93, 2.94, 3.06, 3.13, 3.14]}, "guest_Voronoi_volume_A3": 18.4, "largest_move_of_the_host_A": 0.07, "guest_Bader_charge_e": -0.7, "segregation_energy_eV": -0.2}}, {"form": "in place of Ag, 1.8 Å from the plane", "such_places_per_nm2": 7.91, "r²SCAN": {"site_without_the_guest": {"neighbours": "12 Ag at a mean 2.96 Å", "Voronoi_volume_A3": 18.3}, "guest_to_neighbours_A": {"Ag": [2.7, 2.72, 2.83, 2.84, 2.92, 2.95, 2.97, 2.98, 3.11, 3.13, 3.14]}, "guest_Voronoi_volume_A3": 18.6, "largest_move_of_the_host_A": 0.06, "guest_Bader_charge_e": -0.7, "segregation_energy_eV": -0.12}}, {"form": "in place of Ag, 3.9 Å from the plane", "such_places_per_nm2": 7.91, "r²SCAN": {"site_without_the_guest": {"neighbours": "12 Ag at a mean 2.91 Å", "Voronoi_volume_A3": 17.4}, "guest_to_neighbours_A": {"Ag": [2.7, 2.75, 2.76, 2.86, 2.87, 2.91, 2.94, 2.97, 2.98, 3.01, 3.25, 3.26]}, "guest_Voronoi_volume_A3": 17.6, "largest_move_of_the_host_A": 0.11, "guest_Bader_charge_e": -0.68, "segregation_energy_eV": 0.03}}, {"form": "in place of Ag, 3.3 Å from the plane (the tightest site)", "such_places_per_nm2": 7.91, "r²SCAN": {"site_without_the_guest": {"neighbours": "12 Ag at a mean 2.90 Å", "Voronoi_volume_A3": 17.2}, "guest_to_neighbours_A": {"Ag": [2.79, 2.87, 2.9, 2.91, 2.91, 2.91, 2.91, 2.92, 2.92, 2.92, 2.98, 2.98]}, "guest_Voronoi_volume_A3": 17.4, "largest_move_of_the_host_A": 0.06, "guest_Bader_charge_e": -0.68, "segregation_energy_eV": 0.06}}], "lowest_form": {"segregation_energy_eV": {"r²SCAN": -0.38, "PBEsol": -0.43, "RPBE": -0.34}, "agreement": "The methods agree on the sign. In r²SCAN, PBEsol and RPBE the boundary binds the guest. They span 0.09 eV, or 21% of the largest."}, "cohesion": {"method": "The cell is parted at the weakest cut that was found for the clean boundary (others may be as weak) by 13 Å of vacuum, with a dipole correction, and relaxed. The change in the work of separation is the guest's energy on the faces less that in its lowest form at the boundary (Rice and Wang's measure), so a positive one strengthens it and a negative one embrittles it. This is ideal brittle parting, with no plasticity, and it matters only as far as the guest gathers there. r²SCAN relaxed 3 of the potential's forms on the faces.", "lab_check": "This sort passed its lab check, of the sign of a guest's effect on cohesion in metals. Most of those measurements are loose, and the size of the change is unchecked.", "with_the_guest_in_its_lowest_form_on_or_just_under_either_face": {"form": "added, 0.4 Å beyond the outermost plane of a face", "r²SCAN": {"guest_to_neighbours_A": {"Ag": [2.57, 2.61, 2.61, 2.69, 2.69]}, "largest_move_of_the_host_A": 0.22, "guest_Bader_charge_e": -0.71, "change_in_work_function_eV": 0.35, "segregation_energy_eV": -1.34}, "change_in_work_of_separation_eV_per_guest": {"r²SCAN": -0.95, "PBEsol": -0.96, "RPBE": -0.81}, "at_this_coverage": {"r²SCAN": {"J_m2": -0.2, "percent_of_the_clean_work": -12.7}}, "agreement": "The methods agree on the sign. In r²SCAN, PBEsol and RPBE it lowers the work of separation of the boundary. They span 0.15 eV, or 16% of the largest."}, "with_the_guest_left_where_that_cut_finds_it": {"form": "in place of Ag, in the outermost plane of a face", "r²SCAN": {"site_without_the_guest": {"neighbours": "7 Ag at a mean 2.85 Å"}, "guest_off_that_site_A": 0.31, "guest_to_neighbours_A": {"Ag": [2.61, 2.69, 2.72, 2.73, 2.82, 3.0, 3.18]}, "largest_move_of_the_host_A": 0.07, "guest_Bader_charge_e": -0.73, "change_in_work_function_eV": 0.17, "segregation_energy_eV": -1.13}, "change_in_work_of_separation_eV_per_guest": {"r²SCAN": -0.74, "PBEsol": -0.75, "RPBE": -0.6}, "at_this_coverage": {"r²SCAN": {"J_m2": -0.16, "percent_of_the_clean_work": -9.9}}, "agreement": "The methods agree on the sign. In r²SCAN, PBEsol and RPBE it lowers the work of this parting, which isn't the easiest. They span 0.15 eV, or 20% of the largest."}}, "structure": {"about": "The lowest form at the boundary, relaxed in r²SCAN, in Å, from the guest outwards. The boundary is normal to z.", "cell": [[8.708, 0.0, 0.0], [0.0, 8.708, 0.0], [0.0, 0.0, 27.977]], "atoms": "S 0.00 0.00 0.00; Ag 0.03 2.01 1.72; Ag -1.44 -2.25 -0.62; Ag 1.47 -2.25 -0.61; Ag -1.45 -0.44 2.38; Ag 0.02 -0.83 -2.72; Ag 1.50 -0.44 2.38; Ag -1.43 1.60 -1.93; Ag 1.46 1.60 -1.93; Ag -2.92 0.08 -0.03; Ag 2.96 0.08 -0.04; Ag -2.89 2.07 1.82; Ag 2.94 2.07 1.82; Ag -2.89 -0.83 -2.72; Ag 2.93 -0.83 -2.72; Ag 0.02 4.00 -1.24; Ag 0.02 -2.80 3.12; Ag 0.03 1.03 4.46; Ag -1.42 -4.31 1.18; Ag 1.47 -4.31 1.18; Ag -1.43 -3.27 -3.32; Ag 1.48 -3.27 -3.32; Ag -4.34 -2.28 -0.66; Ag -4.33 -0.43 2.39; Ag -1.43 0.62 -4.72; Ag 1.47 0.62 -4.72; Ag 0.02 3.02 -3.99; Ag -4.34 1.62 -1.95; Ag -2.87 3.98 -1.23; Ag -2.87 -2.80 3.11; Ag 2.91 3.97 -1.23; Ag 2.92 -2.80 3.11; Ag -1.41 3.46 3.85; Ag 1.46 3.47 3.84; Ag -2.87 1.03 4.48; Ag 2.92 1.03 4.48; Ag -1.42 -1.37 5.15; Ag 1.47 -1.37 5.15; Ag 0.02 -1.83 -5.38; Ag -2.87 3.01 -3.99; Ag 2.91 3.01 -3.99; Ag -4.33 -4.29 1.19; Ag -2.88 -1.83 -5.40; Ag -4.33 -3.29 -3.34; Ag 2.93 -1.83 -5.40; Ag -4.33 0.62 -4.75; Ag -4.33 3.50 3.88; Ag -4.33 -1.38 5.17; Ag 0.03 -3.78 5.88; Ag 0.03 2.06 -6.77; Ag -1.42 2.50 6.54; Ag 1.48 2.50 6.54; Ag 0.02 0.08 7.21; Ag -1.43 -4.26 -6.05; Ag 1.47 -4.26 -6.05; Ag -2.87 -3.77 5.89; Ag 2.92 -3.77 5.88; Ag -1.42 -0.37 -7.44; Ag 1.48 -0.37 -7.44; Ag -2.87 2.06 -6.77; Ag 2.92 2.06 -6.77; Ag -2.88 0.07 7.22; Ag 2.93 0.07 7.21; Ag -4.33 2.49 6.54; Ag -1.42 -2.32 7.92; Ag 1.48 -2.32 7.92; Ag 0.03 -2.81 -8.09; Ag -4.33 -4.27 -6.05; Ag -4.33 -0.37 -7.45; Ag -2.87 -2.82 -8.10; Ag 2.93 -2.82 -8.10; Ag -4.33 -2.32 7.92; Ag 0.03 3.96 8.60; Ag -1.42 1.52 9.25; Ag 1.48 1.52 9.25; Ag 0.03 1.09 -9.50; Ag -1.42 3.49 -8.83; Ag 1.48 3.49 -8.83; Ag -2.87 3.96 8.60; Ag 2.93 3.96 8.59; Ag -2.87 1.09 -9.51; Ag 2.93 1.09 -9.51; Ag 0.03 -0.87 9.98; Ag -1.42 -1.37 -10.12; Ag 1.49 -1.37 -10.12; Ag -4.33 1.52 9.25; Ag -2.87 -0.88 9.98; Ag -4.33 3.49 -8.83; Ag 2.93 -0.88 9.98; Ag -4.32 -1.37 -10.12; Ag -1.42 -3.28 10.66; Ag 1.48 -3.28 10.66; Ag 0.03 -3.80 -10.87; Ag 0.03 2.98 11.28; Ag -2.87 -3.80 -10.88; Ag 2.93 -3.80 -10.88; Ag -4.32 -3.28 10.66; Ag -1.42 2.55 -11.61; Ag 1.48 2.55 -11.61; Ag -2.87 2.98 11.27; Ag 2.93 2.98 11.27; Ag -1.42 0.55 12.03; Ag 1.48 0.55 12.03; Ag 0.03 0.07 -12.19; Ag -2.87 0.07 -12.19; Ag 2.94 0.07 -12.19; Ag -4.32 2.55 -11.61; Ag -4.32 0.55 12.03; Ag 0.03 -1.81 12.76; Ag -1.42 -2.28 -12.80; Ag 1.48 -2.28 -12.80; Ag -2.87 -1.81 12.76; Ag 2.94 -1.81 12.76; Ag -4.32 -2.28 -12.80; Ag -1.42 -4.28 13.34; Ag 1.48 -4.28 13.34; Ag 0.03 2.08 13.95; Ag -2.87 2.08 13.95; Ag 2.94 2.08 13.95; Ag -4.32 -4.28 13.34"}, "run_times": ["relaxations with the learned potential PET-MAD, which propose the guest's sites, 3 runs (108 to 120 atoms): 76 to 269 s each on 16 vCPUs (AMD EPYC, Intel Xeon).", "r²SCAN relaxation, 13 runs (108 to 121 atoms): 100 to 246 s each on 8 vCPUs (AMD EPYC).", "r²SCAN single point, with a search for lower electronic states, in the DFT code, 13 runs (108 to 121 atoms): 31 to 53 s each on one H200.", "PBEsol stresses of the perfect crystal, for its lattice, in the DFT code (1 atoms): 7 s on 16 vCPUs (AMD EPYC).", "PBEsol single point, with a search for lower electronic states, in the DFT code, 7 runs (108 to 121 atoms): 17 to 27 s each on one H200.", "RPBE stresses of the perfect crystal, for its lattice, in the DFT code (1 atoms): 5 s on 16 vCPUs (AMD EPYC).", "RPBE single point, with a search for lower electronic states, in the DFT code, 7 runs (108 to 121 atoms): 14 to 25 s each on one H200.", "r²SCAN single point, with a search for lower electronic states, in the DFT code, 2 runs (120 atoms): 40 to 53 s each on one H100.", "r²SCAN relaxation (121 atoms): 13 s on one H100.", "r²SCAN relaxation, 3 runs (120 to 121 atoms): 11 to 14 s each on one H200."]}